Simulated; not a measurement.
{"film": "amorphous In–Ga–Zn oxide (In:Ga:Zn = 2:3:1)", "defect": "two H in an oxygen vacancy", "series": "Pairs of H in oxygen vacancies in amorphous In–Ga–Zn oxide (In:Ga:Zn = 2:3:1), from site to site", "method": "Plane-wave PAW DFT in our DFT code, at the one k-point (¼, ¼, ¼) and at the film's own fixed lattice. r²SCAN found the structures, with the middle of a smooth cutoff at 330 eV in the searches and then at 540 eV. HSE06, DD-PBE0 and HISS are single points at those structures, at 510 eV. DD-PBE0 has 1/ε∞ = 0.282 of exact exchange, by the film's calculated ε∞, and HISS is a double range-separated hybrid. An even number of electrons was relaxed without spin, and then tested for a lower magnetic state in r²SCAN, but in the hybrids only at saddles with a narrow gap. \"HSE06, relaxed\" is no single point, but has each structure converged again in HSE06. At each charge DFT relaxed starting structures about the site, and for a full shell that stayed there a learned potential proposed more. The lowest form at the site was taken, which needn't be the lowest in the cell. Where hops were searched, it then settled, step by step, into any lower minimum that it reaches with its electrons kept, either over less than 0.2 eV or, if that minimum is no hop away, by a way no higher than its lowest hop. Values are for the settled form unless they say otherwise. At charge 0 only forms with both H on metals were searched, and others may lie lower. At +2, which was searched less widely, the pair is H₂, or one H on metal with a hydroxyl near it. A hop moves an O or H by over 1.5 Å to another site, or changes what an H is bonded to. It keeps any trapped electrons at every minimum and saddle on its way, and in r²SCAN has a barrier back of at least 0.15 eV. Its barrier is r²SCAN's highest saddle over the start, with no zero-point energy or correction for images. Where it has several, those within 0.1 eV of that one were tested too, and some lower ones, as where its prefactor is large. Its rate adds the waiting time over any of them that lengthens the wait by a quarter or more in some method. An untested one may still be the slowest. A rate is along that one way, and counts no time in any minimum but the start. A hop's end may fall further. A single hop may be undone, so these aren't the activation energies of diffusion. Climbing-image nudged elastic bands (NEBs) ran towards the likeliest neighbouring minima. A saddle was sought at each hump, and any that converged was relaxed down both sides, until saddles, or NEBs with no hump, joined the two ends, or a few rounds had run. The lowest hops found are given, with each sort of end in turn. Rates are from harmonic transition-state theory with quantum modes and no thermal expansion, times Skodje and Truhlar's tunnelling factor for a parabolic barrier. A prefactor is one saddle's rate divided by exp(−barrier/kT), so it includes the zero-point energy, which the barrier leaves out. Every method's rate has r²SCAN's prefactor, in which any other mode within 15 cm⁻¹ of zero counts as 15. The modes are the whole cell's, at the lower cutoff. Structures and charges are r²SCAN's. In, Ga and Zn count as bonded to O within 2.65, 2.35 and 2.5 Å, and to H within 2.45, 2.2 and 2.25. A bond to O is broken or made if it passes that by 0.15 Å on both sides. Coordinates are in Å from the O, the vacant site, the H or the middle of two H.", "film's_making": "The film is modelled by 8 cubic, periodic and stoichiometric cells of 174 atoms, with no surface and no hydrogen of their own. A learned potential cooled each from a melt, at 10 K/ps from 1,900 to 700 K, at no pressure. r²SCAN relaxed the cells to zero pressure, though a cube keeps a shear stress of about 1 GPa, and aged them: it put a vacancy (neutral, and +2) or a proton at each O, or a hydride beside each metal atom, relaxed, undid that and relaxed again, and kept any form that was over 0.04 eV lower with no O–O or metal–metal bond. A wider search can still find lower ones. A sputtered or ALD film isn't made so, and its structure may differ.", "known_errors": "At 34 sites r²SCAN's search was repeated with twice the effort and another seed. Of their 50 lowest barriers, 37 stayed within 0.05 eV. The rest moved by a median of 24%, and three several-fold, mostly as the defect began in another form. At the full cutoff and with opposite finite differences, 12 hops' r²SCAN prefactors moved by 0.08 of a decade (root mean square; 20%), but the harmonic approximation itself wasn't tested. Converged again in cells eight times as large, in r²SCAN at the lower cutoff, 61 barriers moved by 0.10 eV (root mean square; 12% of their mean), and most where the defect rearranges the film widely. Nine more had saddles whose filled level lay over r²SCAN's conduction edge or within 0.3 eV of it, and at least four of those ionised. Even with their electrons kept at the defect, the nine fell by 25% on average (17% in HSE06 at those structures), and two by over 75%. At the same structures, 31 r²SCAN barriers differed in VASP by 0.05 eV (root mean square; 6%). Against the RPA at the same structures, 36 barriers of defects with H were on average 12% lower in r²SCAN, and 7 to 8% in HSE06 and DD-PBE0, while HISS's scattered by 12%. For 24 of bare vacancies, the root mean square difference was 5% in HSE06 and DD-PBE0, 10% in r²SCAN and 14% in HISS.", "lab_check": "We found no measured barrier or rate that is known to be this defect's, so these values are unchecked. Models of films' anneals and transistors' drift that were built on like calculations have missed their tests against measurements.", "cell": {"atoms": "In24 Ga36 Zn12 O102", "side_Å": 12.92, "film's_density_g/cm³": 5.81}, "site": "cell 8, site 137 (In2Ga2), an O that was chosen at random, apart from its cell's others", "charges": [{"charge": "0", "start": {"vacant_O_site_in_the_perfect_film": {"its_metals_(and_how_many_O_each_has)": "Ga at 1.94 Å (5 O), Ga at 2.06 Å (5 O), In at 2.23 Å (5 O), In at 2.37 Å (6 O)", "Bader_charge_e": -1.32, "electron's_potential_energy_over_the_mean_at_O_eV": -0.22}, "hydrogen_is": "two H on metals", "hydrogen": [{"nearest_O_Å": 2.605, "its_metals": "In at 1.82 Å (4 O)", "other_H_Å": 2.243, "Bader_charge_e": -0.48}, {"nearest_O_Å": 2.395, "its_metals": "Ga at 1.52 Å (3 O), In at 2.14 Å (5 O)", "other_H_Å": 2.243, "Bader_charge_e": -0.41}]}, "search": "31 relaxations at neighbouring places, 17 NEBs and 20 saddles", "ionising": "It can give electrons to the conduction band, as it becomes one H on metal and a hydroxyl. In r²SCAN the lowest such way found has its top 1.09 eV over the start. That is only an upper bound, and has no rate, since the band lies well over its true edge at this k-point. That way is lower than any hop that was found at this charge, so in r²SCAN it would probably ionise first.", "hops": [{"hop": "H moves among the metals", "saddles_on_the_way": 2, "H_moves_Å": [4.14, 0.82], "film's_change": {"furthest_move": "O by 1.18 Å", "move_over_0.5_Å": "1 O", "bonds_broken": "1 In–O and 1 Ga–O", "bonds_made": "2 Ga–O and 1 Zn–O"}, "saddle": {"its_unstable_mode_moves_most": "H", "hydrogen": [{"nearest_O_Å": 2.283, "its_metals": "In at 1.73 Å (3 O), Ga at 1.75 Å (4 O)", "other_H_Å": 3.02, "Bader_charge_e": -0.39}, {"nearest_O_Å": 2.621, "its_metals": "Ga at 1.62 Å (4 O), In at 2.38 Å (5 O)", "other_H_Å": 3.02, "Bader_charge_e": -0.48}], "atoms_within_3.5_Å_of_the_moving_H_xyz": "H 0.00 0.00 0.00; In -0.74 -1.28 0.88; Ga 0.14 1.17 -1.30; O -0.49 -0.33 -2.20; O 0.33 -0.34 2.40; O 0.79 2.35 0.12; O 1.80 0.74 -2.13; O -1.95 1.62 1.44; O -1.31 2.40 -1.25; H 1.21 -2.77 0.02; O -1.30 -2.73 -0.76; Ga 2.22 -1.07 -2.03; Ga -0.94 3.00 0.63; O 3.01 0.92 1.06; Ga -2.20 -0.73 -2.51; Ga 1.87 2.35 1.67", "imaginary_wavenumber_cm⁻¹": 197}, "end": {"hydrogen_is": "two H on metals", "hydrogen": [{"nearest_O_Å": 2.454, "its_metals": "Ga at 1.61 Å (3 O), In at 1.97 Å (4 O)", "other_H_Å": 4.289, "Bader_charge_e": -0.41}, {"nearest_O_Å": 2.577, "its_metals": "Ga at 1.61 Å (4 O), In at 2.29 Å (5 O)", "other_H_Å": 4.289, "Bader_charge_e": -0.47}]}, "end_over_the_start_eV": {"r²SCAN": 0.25, "HSE06": 0.35, "DD-PBE0": 0.38, "HISS": 0.5, "HSE06, relaxed": 0.36}, "barrier_eV": {"r²SCAN": 1.59, "HSE06": 1.73, "DD-PBE0": 1.79, "HISS": 1.97, "HSE06, relaxed": 1.73}, "barrier's_range_across_methods": {"eV": 0.39, "percent_of_their_mean": 22}, "zero-point_change_eV": -0.07, "rates": {"100 °C": {"prefactor_THz": 760.0, "log10_of_the_rate_per_second": {"r²SCAN": -6.6, "HSE06": -8.5, "DD-PBE0": -9.3, "HISS": -11.8, "HSE06, relaxed": -8.5}, "range_in_decades": 5.2, "H's_rate_over_D's": 1.3}, "250 °C": {"prefactor_THz": 620.0, "log10_of_the_rate_per_second": {"r²SCAN": -0.5, "HSE06": -1.9, "DD-PBE0": -2.4, "HISS": -4.2, "HSE06, relaxed": -1.9}, "range_in_decades": 3.7, "H's_rate_over_D's": 1.3}, "400 °C": {"prefactor_THz": 570.0, "log10_of_the_rate_per_second": {"r²SCAN": 2.9, "HSE06": 1.8, "DD-PBE0": 1.4, "HISS": 0.0, "HSE06, relaxed": 1.8}, "range_in_decades": 2.9, "H's_rate_over_D's": 1.3}}}, {"hop": "from two H on metals to H₂", "saddles_on_the_way": 1, "H_moves_Å": [3.9, 1.48], "film's_change": {"furthest_move": "O by 0.48 Å", "bonds_broken": "1 Zn–O", "bonds_made": "1 In–O and 2 Ga–O"}, "saddle": {"its_unstable_mode_moves_most": "H", "hydrogen": [{"nearest_O_Å": 2.478, "its_metals": "Ga at 1.93 Å (4 O), In at 2.27 Å (3 O)", "other_H_Å": 0.847, "Bader_charge_e": 0.02}, {"nearest_O_Å": 2.266, "its_metals": "Ga at 1.80 Å (4 O), In at 2.26 Å (5 O)", "other_H_Å": 0.847, "Bader_charge_e": -0.2}], "atoms_within_3.5_Å_of_the_moving_H_xyz": "H 0.00 0.00 0.00; H 0.38 -0.59 -0.47; Ga -1.23 -0.82 -1.23; In -1.44 1.52 0.88; In 2.42 -0.12 0.38; O -1.35 -2.01 0.50; O 1.29 -1.31 1.73; O -0.21 0.37 -2.54; O 1.97 1.66 -0.56; Ga 0.89 1.86 -2.01; O -2.74 0.14 -1.03; O 2.32 -1.18 -1.49; Ga -2.31 -1.30 1.95; Ga 0.77 -0.49 3.26; O -1.19 -2.44 -2.07; In 0.42 -3.20 1.14", "imaginary_wavenumber_cm⁻¹": 372}, "end": {"hydrogen_is": "H₂", "hydrogen": [{"nearest_O_Å": 1.981, "its_metals": "In at 2.41 Å (5 O)", "other_H_Å": 0.748, "Bader_charge_e": 0.05}, {"nearest_O_Å": 2.031, "its_metals": "In at 2.42 Å (5 O)", "other_H_Å": 0.748, "Bader_charge_e": -0.09}], "trapped_electrons": {"of_the_highest_filled_level": "In with 4 O has 23% (and gains 0.68 e), Ga with 4 O has 15% (and gains 0.44 e)", "closest_of_those_metals": "In–Ga at 2.70 Å, against 3.03 in the perfect film"}}, "end_over_the_start_eV": {"r²SCAN": 1.03, "HSE06": 1.1, "DD-PBE0": 1.18, "HISS": 1.42, "HSE06, relaxed": 1.13}, "barrier_eV": {"r²SCAN": 1.61, "HSE06": 1.68, "DD-PBE0": 1.76, "HISS": 2.02, "HSE06, relaxed": 1.67}, "barrier's_range_across_methods": {"eV": 0.41, "percent_of_their_mean": 24}, "zero-point_change_eV": -0.04, "rates": {"100 °C": {"prefactor_THz": 65.0, "log10_of_the_rate_per_second": {"HSE06": -8.9, "DD-PBE0": -10.0, "HISS": -13.5, "HSE06, relaxed": -8.7}, "range_in_decades": 4.8, "H's_rate_over_D's": 1.0}, "250 °C": {"prefactor_THz": 65.0, "log10_of_the_rate_per_second": {"HSE06": -2.4, "DD-PBE0": -3.2, "HISS": -5.6, "HSE06, relaxed": -2.2}, "range_in_decades": 3.4, "H's_rate_over_D's": 1.1}, "400 °C": {"prefactor_THz": 67.0, "log10_of_the_rate_per_second": {"HSE06": 1.2, "DD-PBE0": 0.6, "HISS": -1.3, "HSE06, relaxed": 1.3}, "range_in_decades": 2.6, "H's_rate_over_D's": 1.2}}, "notes": ["At the saddle, in r²SCAN, the highest filled level lies over the conduction edge or within 0.3 eV of it, so in a larger cell the band may take its electrons."]}]}], "note_on_the_runs": "A run of rough relaxations has up to four, with the time of all and the steps of the longest.", "run_times": ["rough r²SCAN relaxations of a search, in our DFT code, 8 runs (175 atoms): 608 to 2,953 s each on 4 vCPUs (AMD EPYC, Intel Xeon).", "rough r²SCAN bands, with their saddles and descents, in our DFT code, 14 runs (175 atoms): 441 to 5,521 s each on 8 vCPUs (AMD EPYC, Intel Xeon).", "rough r²SCAN bands, with their saddles and descents, in our DFT code, 3 runs (175 atoms): 325 to 1,316 s each on 4 vCPUs (AMD EPYC, Intel Xeon).", "r²SCAN saddle search and single point, in our DFT code, 3 runs (175 atoms): 273 to 1,052 s each on 8 vCPUs (AMD EPYC, Intel Xeon).", "single points in HSE06, DD-PBE0, HISS, with the search for lower states, in our DFT code, 4 runs (175 atoms): 43 to 126 s each on one H100.", "HSE06 saddle search and single point, in our DFT code, 2 runs (175 atoms): 40 to 80 s each on one H100.", "r²SCAN relaxation and single point, in our DFT code, 2 runs (175 atoms): 229 to 457 s each on 8 vCPUs (AMD EPYC, Intel Xeon).", "HSE06 relaxation and single point, in our DFT code, 2 runs (175 atoms): 24 s each on one H100.", "the whole cell's rough r²SCAN force constants, by finite differences, in our DFT code, 3 runs (175 atoms): 200 to 205 s each on one H100."]}